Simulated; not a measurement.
{"material": "Cmcm CaSO₄(010) on Fm-3m BaS(100)", "family": "junctions of semiconductors and insulators", "design": {"substrate": "BaS", "film": "CaSO4", "fit": 1}, "method": "One abrupt interface between two stoichiometric slabs in vacuum, at 0 K, with the film strained to the substrate. Indices are on the axes of each space group's standard setting. Each crystal was relaxed beforehand in r²SCAN+rVV10 in VASP. The learned potential PET-MAD ranked its faces and endings, and with D3 chose the arrangement, and but for magnetic metals and some other magnets set the film's thinning and inner displacements and each slab's far face, which DFT holds as they are. r²SCAN+rVV10 in our DFT code (PAW, 480 eV, dipole correction) relaxed up to 6 Å on each side of the interface, and the same atoms of each slab alone, for up to three pairs of endings. The values are those of the pair with the highest work of separation less the cost of its two cuts, which is the potential's less what the bare slabs gain in DFT. Band edges are those of the unstrained bulk crystals in HSE06, plus any spin–orbit shift from r²SCAN in VASP, lined up by the atoms' potentials in each slab's middle, and followed to the interface along any field there.", "check_against_measurements": {"summary": "The valence offsets were compared with published measurements on 103 pairs, whatever face was measured, and the conduction offsets on 40, many of them derived from measured gaps. They were 0.91 and 0.93 eV off (root mean square). Half of the valence offsets were within 0.38 eV, but 19 missed by over 1 eV, and the worst by 3.9 eV. Sorted afterwards, those with a face that is said to be made neutral by a partly filled plane, or with a warning of a field, did no better than predicting no change, and those with a gap of over 6 eV were about 1.2 eV off. The work and the dipole are unchecked. About a fifth of the library was added after this comparison: most of its magnets, ordered alloys and semimetals, every crystal of over 24 atoms, and those with Pr, Nd or a noble gas.", "properties": {"valence offset": {"bar": "missed, with a mean error in a change of 0.92 eV, against a bar of 0.35 and 1.76 for predicting no change", "least_change_taken_as_resolved": "0.95 eV"}, "conduction offset": {"bar": "missed, with a mean error in a change of 0.70 eV, against a bar of 0.35 and 1.42 for predicting no change", "least_change_taken_as_resolved": "0.95 eV"}}}, "known_limit": "Our DFT code often warns that a k-mesh, which is shifted off Γ, lacks the crystal's symmetry. For 107 bulk crystals with that warning, the HSE06 gaps were within 0.1 eV of VASP's. Its effect on the slabs is untested.", "warnings": ["Nothing tests how far the two crystals would react in time, or whether this interface could be grown. Other faces, endings or oxygen contents can give very different values."], "substrate": {"formula": "BaS", "space_group": "Fm-3m", "lattice_lengths_A": [6.388, 6.388, 6.388], "face": "(100)", "cells_in_the_ending": 1, "outer_planes_before_relaxing": "BaS, BaS at 3.2 Å", "on_the_relaxed_bare_face": "each element's outermost atom lies at a depth of 0.0 Å for Ba and 0.0 Å for S", "hse06_gap_eV": 3.07, "r2scan_rvv10_gap_without_spin_orbit_coupling_eV": 2.5, "spin_orbit_coupling_included": true, "bare_ionisation_energy_eV": 4.93, "bare_electron_affinity_eV": 1.86}, "film": {"formula": "CaSO4", "space_group": "Cmcm", "lattice_lengths_A": [6.945, 6.18, 6.971], "face": "(010)", "cells_in_the_ending": 1, "outer_planes_before_relaxing": "O₂, CaS at 0.9 Å, O₂ at 1.2 Å, O₂ at 1.8 Å", "on_the_relaxed_bare_face": "each element's outermost atom lies at a depth of 0.0 Å for O, 0.8 Å for S and 0.9 Å for Ca", "note": "The lattice lengths are the unstrained crystal's, and the bare levels the strained film's.", "hse06_gap_eV": 8.22, "r2scan_rvv10_gap_without_spin_orbit_coupling_eV": 6.95, "spin_orbit_coupling_included": false, "bare_ionisation_energy_eV": 8.52, "bare_electron_affinity_eV": 0.31}, "fit": "2 cells of CaSO₄(010) on 5 of BaS(100), with [101] along [01-3], in 102.0 Å² and 204 atoms; the film is strained by +2.8% and +2.5% in the plane and −1.1% along its normal", "values": {"valence_offset_eV": -3.36, "conduction_offset_eV": 1.79, "work_of_separation_J_per_m2": 0.29, "shortest_distance_across_A": 2.82, "interface_dipole_eV": 0.23, "alignment": "straddling (type I), with the lower conduction edge in BaS and the higher valence edge in BaS"}, "standard_errors": {}, "definitions": {"valence_offset_eV": "The film's valence edge less the substrate's.", "conduction_offset_eV": "The film's conduction edge less the substrate's.", "work_of_separation_J_per_m2": "The energy to part the interface into two relaxed slabs, with the film still strained.", "shortest_distance_across_A": "The shortest distance between an atom of the substrate and one of the film.", "interface_dipole_eV": "How far joining raises the film's levels against the substrate's, from where a common vacuum level puts them."}, "search": ["the learned potential PET-MAD, with D3's dispersion, relaxed 32 placings, and has a work of separation of 0.45 J/m² for this one", "BaS ends, before relaxing and in one cell of its face, in BaS, BaS at 3.2 Å", "CaSO₄ ends, before relaxing and in one cell of its face, in O₂, CaS at 0.9 Å, O₂ at 1.2 Å, O₂ at 1.8 Å"], "other_endings": [], "bonding": "shortest distance across 2.82 Å (O–Ba, the film's atom first); contacts within 1.17 times their covalent radii and 0.7 Å of both atoms' shortest: O–Ba 3.9 per nm² at 2.82–3.23 Å, Ca–S 1.0 per nm² at 2.84 Å, Ca–Ba 1.0 per nm² at 3.68 Å", "structure": {"cell_A": [[4.517, 9.034, 0.0], [-9.034, 4.517, 0.0], [0.0, 0.0, 50.4]], "symbols": "Ba S Ba S Ba S Ba S Ba S Ba S Ba S Ba S Ba S Ba S Ba S Ba S Ba S Ba S Ba S Ba S Ba S Ba S Ba S Ba S Ba S Ba S Ba S Ba S Ba S Ba S Ba S Ba S Ba S Ba S O O Ca S O O O O S Ca O O O O Ca S O O O O S Ca O O O O Ca S O O O O S Ca O O O O Ca S O O O O S Ca O O O O Ca S O O O O S Ca O O O O Ca S O O O O S Ca O O O O Ca S O O O O S Ca O O O O Ca S O O O O S Ca O O O O Ca S O O O O S Ca O O O O Ca S O O O O S Ca O O O O Ca S O O O O S Ca O O O O Ca S O O O O S Ca O O", "substrate_atoms": 60, "positions_from_the_learned_potential_A": [[-2.26, 6.78, 6.93], [-4.51, 4.52, 6.93], [-4.51, 4.52, 10.07], [-2.26, 6.78, 10.06], [-2.26, 6.78, 13.27], [-4.52, 4.52, 13.27], [-4.52, 4.52, 16.47], [-2.26, 6.78, 16.47], [-2.24, 6.74, 19.7], [-4.49, 4.52, 19.65], [-4.53, 4.59, 23.09], [-2.22, 6.74, 22.8], [-2.26, 11.29, 6.93], [-4.51, 9.04, 6.93], [-4.51, 9.04, 10.07], [-2.26, 11.3, 10.06], [-2.26, 11.29, 13.27], [-4.52, 9.03, 13.27], [-4.52, 9.03, 16.47], [-2.26, 11.29, 16.47], [-2.25, 11.34, 19.66], [-4.5, 9.03, 19.62], [-4.42, 9.06, 22.71], [-2.31, 11.41, 22.66], [-6.77, 6.78, 6.93], [-9.03, 4.52, 6.93], [-9.03, 4.52, 10.07], [-6.77, 6.78, 10.06], [-6.78, 6.78, 13.27], [0.0, 0.0, 13.27], [0.0, 0.0, 16.47], [-6.78, 6.78, 16.47], [-6.77, 6.74, 19.68], [4.47, 9.05, 19.67], [4.48, 9.0, 22.99], [-6.73, 6.73, 22.71], [2.26, 6.78, 6.93], [0.0, 4.52, 6.93], [0.0, 4.52, 10.07], [2.26, 6.78, 10.06], [2.26, 6.78, 13.27], [-0.0, 4.52, 13.27], [-0.0, 4.52, 16.47], [2.26, 6.78, 16.47], [2.25, 6.78, 19.69], [0.0, 4.49, 19.66], [0.1, 4.47, 22.94], [2.27, 6.75, 22.77], [-2.26, 2.26, 6.93], [0.0, 9.04, 6.93], [0.0, 9.04, 10.07], [-2.26, 2.26, 10.06], [-2.26, 2.26, 13.27], [-0.0, 9.03, 13.27], [-0.0, 9.03, 16.47], [-2.26, 2.26, 16.47], [-2.28, 2.26, 19.77], [-0.0, 9.04, 19.64], [-0.08, 9.01, 22.86], [-2.37, 2.22, 23.02], [-6.0, 4.79, 43.47], [-3.83, 13.05, 43.47], [-3.79, 5.54, 42.62], [-7.17, 4.4, 42.68], [-4.54, 7.77, 42.47], [-5.28, 10.08, 42.47], [-7.55, 5.55, 41.77], [-2.27, 12.3, 41.77], [-4.91, 8.92, 41.64], [0.73, 3.28, 41.35], [-6.06, 8.56, 40.74], [-1.52, 2.51, 40.73], [-4.91, 12.68, 40.46], [-4.92, 5.16, 40.45], [-7.17, 4.41, 39.64], [-3.78, 5.53, 39.58], [-7.86, 6.69, 39.3], [0.3, 4.38, 39.29], [-4.15, 6.67, 38.7], [-3.42, 4.4, 38.7], [0.74, 3.28, 38.4], [-4.91, 8.92, 38.46], [-0.37, 2.82, 37.55], [1.84, 3.74, 37.54], [-6.06, 4.86, 37.39], [-3.76, 12.98, 37.38], [-3.78, 5.54, 36.54], [-7.17, 4.4, 36.52], [-4.46, 7.82, 36.23], [-5.36, 10.03, 36.23], [-7.62, 5.51, 35.64], [-2.19, 12.34, 35.64], [-4.91, 8.92, 35.36], [0.73, 3.28, 35.34], [-6.02, 8.46, 34.49], [-1.55, 2.61, 34.49], [4.1, 8.25, 34.33], [-4.89, 5.08, 34.33], [-7.17, 4.41, 33.48], [-3.78, 5.53, 33.46], [-7.85, 6.69, 33.18], [0.29, 4.38, 33.17], [-4.24, 6.64, 32.58], [-3.32, 4.43, 32.58], [0.74, 3.28, 32.3], [-4.91, 8.92, 32.28], [-0.37, 2.82, 31.43], [1.84, 3.74, 31.43], [-6.06, 4.86, 31.27], [-3.76, 12.98, 31.27], [3.01, 7.83, 30.42], [-7.17, 4.4, 30.42], [2.21, 10.04, 30.04], [-3.02, 3.28, 30.02], [-7.6, 5.51, 29.51], [-2.22, 12.33, 29.52], [-2.66, 2.14, 29.14], [0.7, 3.26, 29.26], [-6.06, 8.55, 28.4], [-1.52, 2.49, 28.27], [4.09, 8.23, 28.06], [-4.91, 5.09, 27.96], [-7.18, 4.39, 27.49], [3.09, 7.83, 27.01], [-7.8, 6.7, 27.0], [0.32, 4.42, 27.17], [2.87, 8.99, 26.1], [-5.41, 11.21, 26.25], [0.81, 3.37, 26.22], [-2.58, 2.15, 25.98], [-0.31, 3.0, 25.32], [1.93, 3.94, 25.45], [0.77, 7.05, 43.47], [-1.57, 6.27, 43.47], [2.99, 7.79, 42.62], [-0.4, 6.66, 42.68], [2.24, 10.03, 42.47], [-3.02, 3.3, 42.47], [-0.78, 7.8, 41.77], [-0.01, 5.52, 41.77], [-2.65, 2.15, 41.64], [-1.53, 10.05, 41.35], [0.72, 10.82, 40.74], [-3.77, 9.29, 40.73], [-2.65, 5.9, 40.46], [1.86, 7.42, 40.45], [-0.4, 6.67, 39.64], [2.99, 7.79, 39.58], [-1.08, 8.95, 39.3], [-1.96, 11.16, 39.29], [2.63, 8.93, 38.7], [-5.67, 11.18, 38.7], [-1.52, 10.05, 38.4], [-2.65, 2.15, 38.46], [-2.63, 9.59, 37.55], [-0.42, 10.51, 37.54], [0.72, 7.12, 37.39], [-1.5, 6.21, 37.38], [2.99, 7.79, 36.54], [-0.39, 6.66, 36.52], [2.32, 10.08, 36.23], [-3.1, 3.25, 36.23], [-0.85, 7.76, 35.64], [0.06, 5.56, 35.64], [-2.65, 2.15, 35.36], [-1.52, 10.05, 35.34], [0.76, 10.72, 34.49], [-3.81, 9.38, 34.49], [-2.67, 5.99, 34.33], [1.88, 7.34, 34.33], [-0.4, 6.67, 33.48], [2.99, 7.79, 33.46], [-1.07, 8.95, 33.18], [-1.97, 11.15, 33.17], [2.54, 8.89, 32.58], [-5.58, 11.21, 32.58], [-1.52, 10.05, 32.3], [-2.65, 2.15, 32.28], [-2.63, 9.59, 31.43], [-0.42, 10.51, 31.43], [0.72, 7.12, 31.27], [-1.5, 6.21, 31.27], [-3.79, 5.5, 30.42], [-0.39, 6.66, 30.42], [-4.55, 7.78, 30.13], [-5.28, 10.06, 30.14], [-0.83, 7.77, 29.52], [0.04, 5.56, 29.52], [-4.92, 8.92, 29.27], [-1.5, 10.05, 29.22], [0.72, 10.8, 28.26], [-3.78, 9.28, 28.39], [-2.64, 5.84, 27.73], [1.83, 7.47, 27.71], [-0.41, 6.67, 27.49], [-3.86, 5.49, 26.96], [-1.24, 8.86, 27.08], [-1.97, 11.16, 26.96], [-4.34, 6.64, 26.18], [-3.59, 4.34, 26.04], [-1.62, 9.96, 26.14], [-4.94, 8.92, 26.35], [-2.79, 9.52, 25.36], [-0.44, 10.27, 25.3]], "relaxed_positions_A": [[-2.26, 6.78, 6.93], [-4.51, 4.52, 6.93], [-4.51, 4.52, 10.07], [-2.26, 6.78, 10.06], [-2.26, 6.78, 13.27], [-4.52, 4.52, 13.27], [-4.52, 4.52, 16.47], [-2.26, 6.78, 16.47], [-2.24, 6.74, 19.67], [-4.48, 4.52, 19.7], [-4.53, 4.57, 22.94], [-2.2, 6.72, 22.86], [-2.26, 11.29, 6.93], [-4.51, 9.04, 6.93], [-4.51, 9.04, 10.07], [-2.26, 11.3, 10.06], [-2.26, 11.29, 13.27], [-4.52, 9.03, 13.27], [-4.52, 9.03, 16.47], [-2.26, 11.29, 16.47], [-2.25, 11.34, 19.63], [-4.49, 9.03, 19.65], [-4.43, 9.06, 22.68], [-2.32, 11.42, 22.68], [-6.77, 6.78, 6.93], [-9.03, 4.52, 6.93], [-9.03, 4.52, 10.07], [-6.77, 6.78, 10.06], [-6.78, 6.78, 13.27], [0.0, 0.0, 13.27], [0.0, 0.0, 16.47], [-6.78, 6.78, 16.47], [-6.77, 6.74, 19.65], [4.47, 9.05, 19.7], [4.47, 9.01, 22.86], [-6.72, 6.71, 22.72], [2.26, 6.78, 6.93], [0.0, 4.52, 6.93], [0.0, 4.52, 10.07], [2.26, 6.78, 10.06], [2.26, 6.78, 13.27], [0.0, 4.52, 13.27], [0.0, 4.52, 16.47], [2.26, 6.78, 16.47], [2.24, 6.77, 19.67], [-0.0, 4.48, 19.69], [0.1, 4.46, 22.88], [2.26, 6.74, 22.8], [-2.26, 2.26, 6.93], [0.0, 9.04, 6.93], [0.0, 9.04, 10.07], [-2.26, 2.26, 10.06], [-2.26, 2.26, 13.27], [0.0, 9.03, 13.27], [0.0, 9.03, 16.47], [-2.26, 2.26, 16.47], [-2.28, 2.26, 19.71], [-0.01, 9.04, 19.67], [-0.08, 9.01, 22.81], [-2.38, 2.21, 23.05], [-6.0, 4.8, 43.46], [-3.83, 13.05, 43.45], [-3.79, 5.54, 42.6], [-7.18, 4.41, 42.66], [-4.54, 7.77, 42.46], [-5.28, 10.08, 42.46], [-7.56, 5.55, 41.75], [-2.28, 12.3, 41.75], [-4.92, 8.93, 41.62], [0.73, 3.28, 41.33], [-6.06, 8.56, 40.72], [-1.52, 2.52, 40.71], [-4.91, 12.68, 40.44], [-4.92, 5.17, 40.43], [-7.18, 4.41, 39.62], [-3.79, 5.54, 39.56], [-7.86, 6.69, 39.28], [0.29, 4.39, 39.27], [-4.15, 6.67, 38.68], [-3.42, 4.41, 38.68], [0.73, 3.28, 38.39], [-4.92, 8.93, 38.44], [-0.38, 2.82, 37.53], [1.84, 3.74, 37.52], [-6.06, 4.86, 37.37], [-3.77, 12.99, 37.37], [-3.79, 5.54, 36.52], [-7.17, 4.41, 36.5], [-4.46, 7.83, 36.21], [-5.36, 10.03, 36.21], [-7.63, 5.51, 35.62], [-2.2, 12.34, 35.62], [-4.91, 8.93, 35.34], [0.73, 3.28, 35.32], [-6.02, 8.47, 34.47], [-1.55, 2.61, 34.47], [4.1, 8.25, 34.31], [-4.89, 5.08, 34.31], [-7.17, 4.41, 33.46], [-3.78, 5.54, 33.44], [-7.85, 6.7, 33.16], [0.28, 4.38, 33.16], [-4.24, 6.64, 32.56], [-3.33, 4.44, 32.56], [0.73, 3.28, 32.28], [-4.92, 8.93, 32.26], [-0.38, 2.82, 31.41], [1.84, 3.74, 31.41], [-6.06, 4.86, 31.25], [-3.77, 12.99, 31.25], [2.99, 7.83, 30.34], [-7.17, 4.41, 30.39], [2.21, 10.05, 30.08], [-3.01, 3.28, 30.06], [-7.6, 5.51, 29.5], [-2.22, 12.33, 29.5], [-2.66, 2.14, 29.17], [0.7, 3.27, 29.21], [-6.06, 8.56, 28.41], [-1.52, 2.5, 28.3], [4.11, 8.23, 28.14], [-4.92, 5.1, 28.06], [-7.17, 4.4, 27.45], [3.07, 7.85, 27.13], [-7.82, 6.71, 27.03], [0.32, 4.43, 27.15], [2.82, 8.98, 26.22], [-5.48, 11.2, 26.38], [0.81, 3.37, 26.21], [-2.58, 2.16, 25.89], [-0.3, 2.99, 25.32], [1.95, 3.92, 25.47], [0.77, 7.06, 43.46], [-1.57, 6.27, 43.45], [2.99, 7.8, 42.6], [-0.4, 6.67, 42.66], [2.23, 10.03, 42.46], [-3.02, 3.31, 42.46], [-0.78, 7.81, 41.75], [-0.02, 5.53, 41.75], [-2.66, 2.15, 41.62], [-1.53, 10.06, 41.33], [0.72, 10.82, 40.72], [-3.78, 9.29, 40.71], [-2.65, 5.91, 40.44], [1.85, 7.43, 40.43], [-0.4, 6.67, 39.62], [2.99, 7.8, 39.56], [-1.09, 8.95, 39.28], [-1.96, 11.16, 39.27], [2.62, 8.93, 38.68], [-5.68, 11.18, 38.68], [-1.53, 10.06, 38.39], [-2.66, 2.15, 38.44], [-2.63, 9.6, 37.53], [-0.42, 10.52, 37.52], [0.71, 7.12, 37.37], [-1.51, 6.21, 37.37], [2.99, 7.8, 36.52], [-0.4, 6.67, 36.5], [2.31, 10.08, 36.21], [-3.11, 3.25, 36.21], [-0.85, 7.77, 35.62], [0.06, 5.57, 35.62], [-2.66, 2.15, 35.34], [-1.53, 10.06, 35.32], [0.75, 10.73, 34.47], [-3.81, 9.39, 34.47], [-2.68, 5.99, 34.31], [1.88, 7.34, 34.31], [-0.4, 6.67, 33.46], [2.99, 7.8, 33.44], [-1.08, 8.96, 33.16], [-1.98, 11.16, 33.16], [2.54, 8.9, 32.56], [-5.59, 11.21, 32.56], [-1.53, 10.06, 32.28], [-2.66, 2.15, 32.26], [-2.63, 9.6, 31.41], [-0.42, 10.52, 31.41], [0.71, 7.12, 31.25], [-1.51, 6.21, 31.25], [-3.78, 5.51, 30.33], [-0.4, 6.67, 30.39], [-4.55, 7.79, 30.15], [-5.28, 10.06, 30.15], [-0.84, 7.77, 29.5], [0.04, 5.57, 29.5], [-4.92, 8.93, 29.28], [-1.5, 10.06, 29.18], [0.71, 10.81, 28.31], [-3.78, 9.3, 28.4], [-2.65, 5.84, 27.92], [1.84, 7.49, 27.91], [-0.42, 6.67, 27.43], [-3.85, 5.5, 27.09], [-1.22, 8.88, 27.11], [-1.94, 11.17, 26.99], [-4.3, 6.67, 26.33], [-3.56, 4.37, 26.18], [-1.6, 9.97, 26.15], [-4.93, 8.93, 26.32], [-2.79, 9.54, 25.4], [-0.43, 10.27, 25.32]], "largest_force_eV_per_A": 0.151}, "notes_on_the_results": {"warnings": ["In the slab of CaSO₄, the elements' potentials have shifted from the bulk's by amounts that differ by 0.31 eV, and their mean places its edges."]}, "run_times": ["structure search with the learned potential PET-MAD and D3 (204 atoms): 826 s on 16 vCPUs (AMD EPYC).", "r²SCAN+rVV10 potentials and edges of a bulk crystal in our DFT code, 2 runs (2 to 12 atoms): 5 s each on 16 vCPUs (AMD EPYC).", "HSE06 band edges of a bulk crystal in our DFT code, 2 runs (2 to 12 atoms): 8 s each on 16 vCPUs (AMD EPYC).", "r²SCAN+rVV10 relaxation of a slab in our DFT code, 3 runs (60 to 204 atoms): 59 to 1,180 s each on 16 vCPUs (Intel Xeon).", "r²SCAN+rVV10 single point of a slab in our DFT code, 3 runs (60 to 204 atoms): 38 to 200 s each on 16 vCPUs (Intel Xeon)."]}